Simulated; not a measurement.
{"formula": "RaLaBr5", "space_group": "C2/c", "property": "effective masses", "method": {"name": "r²SCAN+rVV10 without spin–orbit coupling or phonons, as the bare bands' conductivity masses, averaged over each edge's carriers at 300 K", "program": "The DFT code and BoltzTraP2 26.3.1", "known_error": "We have no test on bands as narrow as its electrons', whose masses depend strongly on the functional, and whose real carriers often hop as small polarons, while in our tests the holes' masses of nine semiconductors were 13% off HSE06's."}, "notes": ["A carrier's mass is the harmonic mean over directions.", "The distance to the next band is the least at one k-point, among the states within 0.1 eV of the edge.", "A density-of-states mass gives the effective density of states at 300 K, and can lie under the conductivity mass where a band isn't parabolic.", "Spin–orbit coupling on its heavy atoms can change the masses markedly.", "Values are capped at 50 mₑ. A heavier mass is only rough, and the interpolation's noise can make it far too light.", "Coordinates of k are in the reciprocal axes of the conventional cell.", "The remaining notes are on the crystal's structure and ground state.", "Rough estimates, from structures that learned potentials relaxed, put some other structures of this formula higher, and DFT didn't calculate them.", "Nearly all the compounds of Ra from which the hull is built are copies of like elements' compounds, so a missing competing phase is likelier than usual.", "The gap of a halide in r²SCAN+rVV10 is typically 25 to 35% too narrow, by our tests.", "With spin–orbit coupling a gap in r²SCAN+rVV10 is usually too narrow, so it needn't be nearer the real one than the gap without."], "caution": "Some of these results are doubtful; see the notes after them.", "structure": {"cell": {"a": 5.954, "b": 20.851, "c": 7.363, "beta": 92.87}, "sites": [["Ra", "4e", 0, 0.1728, 0.25], ["La", "4e", 0, 0.4216, 0.25], ["Br", "4e", 0, 0.8694, 0.25], ["Br", "8f", 0.0069, 0.3085, 0.9927], ["Br", "8f", 0.2489, 0.4664, 0.6007]], "relaxed_in": "r²SCAN+rVV10", "starting_structure": "a guess, made by putting other elements into another crystal's structure, with its cell estimated from like compounds, by learned potentials and a fit to DFT's volumes"}, "values": {"electron_mass_mₑ": "over 50", "electron_masses_by_direction_mₑ": {"at 10° from [10−1]": "over 50", "at 2° from [101]": "over 50", "along b": "over 50"}, "electron_density_of_states_mass_mₑ": 36, "effective_density_of_conduction_states_at_300_K_per_cm3": 5.5e+21, "conduction_bottom_at": "zone-boundary point k = (0.5, 0.5, 0)", "distance_to_the_next_conduction_band_eV": 0.0, "hole_mass_mₑ": 1.3, "hole_masses_by_direction_mₑ": {"at 7° from a": 0.71, "at 7° from the normal to the ab plane": 1.5, "along b": 3.6}, "hole_density_of_states_mass_mₑ": 1.3, "effective_density_of_valence_states_at_300_K_per_cm3": 3.6e+19, "valence_top_at": "Γ", "distance_to_the_next_valence_band_eV": 0.25}, "ground_state": {"method": "r²SCAN+rVV10", "program": "dft", "energy_above_hull_meV_per_atom": 1, "magnetic_order": "none"}, "notes_on_the_results": {"notes": ["Electrons, whose edge lies at the zone-boundary point k = (0.5, 0.5, 0): 72 mₑ at 10° from [10−1], 110 at 2° from [101] and 200 along b, with a harmonic mean of 110. Their density-of-states mass, with all bands and valleys, is 36.4 mₑ. At the edge's own wavevector, the next band lies 0.03 eV higher. Among the states within 0.1 eV of the edge, that vertical distance falls to zero.", "HSE06 puts the conduction bottom at Γ, so the electrons' masses may differ from these.", "A check of the slopes at some points suggests that the interpolation makes the electrons about 13% too heavy."]}, "run_times": {"this_property": ["r²SCAN+rVV10 single point with band energies, 5 runs (14 atoms, 24 k-points): from 10 s (bands at 46 k-points) to 2.1 min (bands at 320 k-points) on 16 vCPUs, summing to 4.5 min.", "r²SCAN+rVV10 single point with band energies (14 atoms, 24 k-points, bands at 1 k-point): 52 s on 4 vCPUs (Intel Xeon).", "BoltzTraP2, band interpolation and Boltzmann transport (14 atoms, 19 bands, 437 irreducible k-points): 8 s on 4 vCPUs (AMD EPYC).", "Together these used 75 vCPU-minutes."]}}